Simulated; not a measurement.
{"property": "nucleation of a metal on a surface: a small cluster, flat against heaped", "metal": "Ir", "atoms": 6, "substrate": "bare rutile TiO₂(110)", "series": ["Ir clusters on bare rutile TiO₂(110), by the number of atoms", "Clusters of 6 atoms on bare rutile TiO₂(110), by the metal", "Clusters of 6 Ir atoms, by the substrate"], "slab": "The slab was cut from the bulk crystal, with 3 trilayers, of which the lowest is held. Its back has split water, which stands in for the crystal below. Its cell has 126 atoms. Binding on this face swings with the number of layers. The slab's highest filled level lies in its lower half, about 0.3 eV inside the upper half's gap.", "method": "Plane-wave PAW DFT, with a dipole correction, a 2×2 k-mesh and 0.03 eV of Gaussian smearing, from which the energies are extrapolated to none. r²SCAN+rVV10 (cutoff 570 eV) chose the structures. PBEsol (510 eV) and rev-vdW-DF2 (510 eV) relaxed those again wherever they give a value, with no wider search. All are on r²SCAN+rVV10's lattice. HSE06+D3(BJ) (510 eV) gives single points on r²SCAN+rVV10's structures. In the DFT code each final energy had a search for lower electronic states with collinear spins, which doesn't try every magnetic order. There is no spin–orbit, zero-point or thermal term, and no vibrations were calculated. The free atom is in each method's lowest state, which needn't be the real atom's.", "search": "The learned potentials PET-MAD-S v1.6.0 and PET-OMat-S v1.0.0 (with D3) and a third one relaxed 530 random, grown and altered starts, and any that split or came within 4.3 Å of its periodic image was dropped. r²SCAN+rVV10 at 450 eV on a 1×1 k-mesh shifted off Γ began to relax 23 of their low structures, and went on with 6, of which 3 had the full settings. A potential also chose some of the relaxations' steps, but every structure here ends on DFT's own forces (at most 0.06 eV/Å, or 0.08 in the other relaxed methods).", "definitions": "A cluster is heaped if an atom sits on top of others, or stands over 1.2 Å above one and clearly further from the slab, so an upright one counts. Any other is called flat, and can be tilted, puckered or even three-dimensional. Either may be a saddle. One under which a bond of the slab has parted counts apart, as reacted. Reactions, alloying and defects weren't searched for. But for their difference, the energies are of the lower of flat and heaped, and a positive binding is a gain.", "known_errors": "This method missed our own marks against measurements. In r²SCAN+rVV10, dimers' binding on metals had a median error of 47% (0.09 eV; always guessing the measured median gives 34%), too strong in 6 of 14, with the right sign in 10 of 11 changes over 0.1 eV. Lone atoms' binding, nearly all on metals, had a median error of 26% (0.53 eV; always guessing the measured median gives 15%), too strong in 21 of 26, with the right sign in 48 of 62 changes over 0.1 eV. Whether the flat cluster of six is the lower gave the observed wetting in 50 of 59 pairs, and wrongly said 'wets' in 9 and 'does not wet' in 0, while guessing that metals alone are wetted gets 50. No nitride, silica or passivated face was among these. A search of twice the effort from another seed, on 25 random pairs of this sort, ended over 0.1 eV lower for 8 of 129 structures and as much higher for 1 (by at most 1.2 eV, or 11% of that one's binding against free atoms). It found 6 forms that the first hadn't, and missed 3. With a denser mesh (and a metal one layer thicker) or a wider sheet, the binding per atom of 12 clusters of four against free atoms moved by at most 0.09 eV (2%). Heaped less flat moved by at most 0.11 eV (10% of its mean size), but for one case whose new search missed the lowest heap, by 2.0 eV.", "doubts": ["Some of these results are doubtful; see the notes after them."], "energies_eV": {"heaped less flat, for the whole cluster (positive if flat is lower)": {"r²SCAN+rVV10": -0.66, "PBEsol": -0.61, "rev-vdW-DF2": -0.55, "HSE06+D3(BJ)": -0.64}, "binding per atom, against lone adatoms": {"r²SCAN+rVV10": 2.43, "HSE06+D3(BJ)": 2.15}, "binding of the last atom, against a lone adatom": {"r²SCAN+rVV10": 2.98}, "energy per atom over the bulk metal": {"r²SCAN+rVV10": 2.48, "PBEsol": 2.55, "rev-vdW-DF2": 2.38}, "binding per atom, against free atoms": {"r²SCAN+rVV10": 5.1, "PBEsol": 5.83, "rev-vdW-DF2": 5.33, "HSE06+D3(BJ)": 4.57}, "binding against two clusters, of 4 and 2 atoms": {"r²SCAN+rVV10": 3.28, "PBEsol": 3.43, "rev-vdW-DF2": 3.47, "HSE06+D3(BJ)": 2.39}, "binding against two clusters, of 3 and 3 atoms": {"r²SCAN+rVV10": 3.9, "PBEsol": 3.85, "rev-vdW-DF2": 4.33}}, "agreement_on_the_sign": {"heaped less flat, for the whole cluster (positive if flat is lower)": "all 4 methods agree", "binding per atom, against lone adatoms": "all 4 methods agree"}, "structures_in_r²SCAN+rVV10": {"surface_cell_ang": [[10.97, 0.0], [3.31, 10.46]], "flat": {"shape": "planar", "raised_atoms": 0, "distances_between_neighbours_ang": [2.29, 2.34, 2.34, 2.44, 2.44, 2.45, 2.45], "each_atom's_nearest_in_the_slab_ang": ["O 2.17", "O 2.26", "O 2.24", "O 2.14", "O 2.17", "O 2.24"], "heights_over_the_clean_slab's_highest_atom_but_H_ang": [1.19, 1.07, 1.12, 1.11, 1.19, 1.12], "largest_move_of_a_slab_atom_but_H_ang": 0.44, "bader_charge_e": 0.8, "atoms'_Hirshfeld_moments_muB": [1.0, -0.9, 0.4, -0.1, 1.0, 0.4], "moment_of_the_cell_muB": 2.0, "highest_filled_and_lowest_empty_level_on_the_mesh_from_the_vacuum_eV": [-5.6, -5.04], "binding_within_the_cluster_lifted_off_and_frozen_eV": 22.53, "binding_of_that_frozen_cluster_to_the_slab_eV": 7.4, "distance_to_its_periodic_image_ang": 5.7, "atoms_from_its_middle_ang": ["Ir 2.66 0.50 0.06", "Ir -0.67 0.92 -0.06", "Ir 1.28 2.40 -0.01", "Ir 0.68 -0.93 -0.03", "Ir -1.28 -2.38 0.06", "Ir -2.67 -0.50 -0.01"], "nearest_slab_atoms_ang": ["O 1.76 -2.40 -1.17", "O 4.09 -0.66 -1.08", "O -0.60 -4.10 -1.08", "O -4.17 0.76 -1.09", "O 0.53 4.21 -1.09", "O -1.84 2.51 -1.17", "Ti 2.31 1.77 -2.31", "Ti -2.38 -1.67 -2.32", "Ti -0.03 0.04 -2.56", "O -1.99 0.22 -2.68", "O 0.39 1.96 -2.68", "O -0.49 -1.83 -2.65", "O 1.89 -0.09 -2.65", "O -4.43 -1.61 -2.23", "O 2.87 3.73 -2.23", "O -2.94 -3.61 -2.22", "O 4.33 1.72 -2.22", "Ti -3.12 1.78 -2.36", "Ti -0.75 3.51 -2.36", "Ti 3.08 -1.70 -2.38", "Ti 0.69 -3.45 -2.38"]}, "heaped": {"shape": "three-dimensional", "raised_atoms": 2, "distances_between_neighbours_ang": [2.35, 2.41, 2.41, 2.42, 2.42, 2.42, 2.42, 2.55, 2.55], "each_atom's_nearest_in_the_slab_ang": ["O 2.04", "O 4.35", "O 4.36", "O 2.04", "O 2.04", "O 2.04"], "heights_over_the_clean_slab's_highest_atom_but_H_ang": [1.14, 3.2, 3.2, 1.15, 1.15, 1.14], "largest_move_of_a_slab_atom_but_H_ang": 0.39, "bader_charge_e": 0.87, "atoms'_Hirshfeld_moments_muB": [0.7, 0.7, 0.7, 0.7, 0.7, 0.7], "moment_of_the_cell_muB": 4.7, "work_function_eV": 4.0, "binding_within_the_cluster_lifted_off_and_frozen_eV": 23.67, "binding_of_that_frozen_cluster_to_the_slab_eV": 6.92, "distance_to_its_periodic_image_ang": 7.5, "atoms_from_its_middle_ang": ["Ir -0.22 -1.74 -0.69", "Ir -0.95 -0.70 1.37", "Ir 0.95 0.69 1.37", "Ir 0.22 1.74 -0.68", "Ir -1.73 0.32 -0.68", "Ir 1.73 -0.31 -0.69"], "nearest_slab_atoms_ang": ["O 0.57 -3.24 -1.82", "O -2.92 1.52 -1.82", "O 2.92 -1.52 -1.82", "O -0.57 3.24 -1.82", "Ti -1.21 -0.88 -3.02", "Ti 1.21 0.89 -3.02", "O 0.74 -1.00 -3.33", "O -0.73 1.00 -3.33", "O -1.73 -2.80 -3.06", "O 3.20 0.81 -3.06", "O -3.19 -0.81 -3.05", "O 1.74 2.80 -3.05", "Ti 1.89 -2.58 -3.19", "Ti -1.89 2.58 -3.19"]}}, "states_in_HSE06+D3(BJ)": {"flat": {"moment_of_the_cell_muB": 4.0, "highest_filled_and_lowest_empty_level_on_the_mesh_from_the_vacuum_eV": [-5.92, -4.61]}, "heaped": {"moment_of_the_cell_muB": 4.5, "work_function_eV": 4.24}, "clean slab": {"band_edges_from_the_vacuum_on_a_2x2_mesh_through_Gamma_eV": [-8.27, -4.88]}, "D3's_part_of_heaped_less_flat_which_can_jump_with_coordination_eV": 0.56}, "lone_adatom": {"binding_against_the_free_atom_eV": {"r²SCAN+rVV10": 2.67, "rev-vdW-DF2": 2.83, "HSE06+D3(BJ)": 2.42}, "in_r²SCAN+rVV10": {"each_atom's_nearest_in_the_slab_ang": ["O 1.95"], "heights_over_the_clean_slab's_highest_atom_but_H_ang": [0.71], "largest_move_of_a_slab_atom_but_H_ang": 0.28, "bader_charge_e": 0.27, "atoms'_Hirshfeld_moments_muB": [0.9], "moment_of_the_cell_muB": 1.0, "highest_filled_and_lowest_empty_level_on_the_mesh_from_the_vacuum_eV": [-6.09, -4.84]}}, "free_atom's_unpaired_electrons": {"r²SCAN+rVV10": 3.0, "PBEsol": 3.0, "rev-vdW-DF2": 3.0, "HSE06+D3(BJ)": 3.0}, "bulk_metal_cohesive_energy_eV": {"r²SCAN+rVV10": 7.58, "PBEsol": 8.38, "rev-vdW-DF2": 7.71}, "clean_slab_in_r²SCAN+rVV10": {"band_edges_from_the_vacuum_on_a_2x2_mesh_through_Gamma_eV": [-7.53, -5.3]}, "other_runs": "Those of the lone adatom, the clean slab and the other references are in this pair's record of two atoms, and each smaller cluster's in its own.", "notes_on_the_results": {"doubts": ["The program questioned the state or energy of the flat cluster in r²SCAN+rVV10 (unconfirmed_state) and the heaped cluster in HSE06+D3(BJ) (excitonic_instability, small_band_overlap)."]}, "run_times": ["relaxations with a learned potential, and not DFT, 5 runs (132 atoms): 2 to 41 s each on one shared H100.", "search for a cluster's structures on the learned potential PET-MAD-S v1.6.0 (132 atoms): 1,110 s on 8 vCPUs (AMD EPYC).", "search for a cluster's structures on the learned potential PET-OMat-S v1.0.0 (132 atoms): 994 s on 8 vCPUs (AMD EPYC).", "r²SCAN+rVV10 points of a first look at a cluster, in the DFT code, 8 runs (132 atoms): 199 to 495 s each on 8 vCPUs (AMD EPYC, Intel Xeon).", "r²SCAN+rVV10 points of a first look at a cluster (first steps chosen on PET-MAD-S v1.6.0, corrected to them), in the DFT code, 8 runs (132 atoms): 246 to 817 s each on 8 vCPUs (AMD EPYC, Intel Xeon).", "r²SCAN+rVV10 points of a first look at a cluster (first steps chosen on PET-OMat-S v1.0.0, corrected to them), in the DFT code, 7 runs (132 atoms): 281 to 937 s each on 8 vCPUs (AMD EPYC, Intel Xeon).", "r²SCAN+rVV10 points that relax a cluster (first steps chosen on PET-OMat-S v1.0.0, corrected to them), in the DFT code (132 atoms): 479 s on 8 vCPUs (AMD EPYC).", "r²SCAN+rVV10 points that relax a cluster, in the DFT code, 2 runs (132 atoms): 299 to 323 s each on 8 vCPUs (AMD EPYC).", "r²SCAN+rVV10 points that relax a cluster (first steps chosen on PET-MAD-S v1.6.0, corrected to them), in the DFT code, 3 runs (132 atoms): 95 to 691 s each on 8 vCPUs (AMD EPYC).", "r²SCAN+rVV10 points that relax a cluster, with the search for lower states (first steps chosen on PET-OMat-S v1.0.0, corrected to them), in the DFT code (132 atoms): 3,724 s on 16 vCPUs (Intel Xeon).", "r²SCAN+rVV10 points that relax a cluster, with the search for lower states (first steps chosen on PET-MAD-S v1.6.0, corrected to them), in the DFT code, 2 runs (132 atoms): 915 to 1,824 s each on 16 vCPUs (AMD EPYC).", "PBEsol points that relax a cluster, with the search for lower states (first steps chosen on PET-OMat-S v1.0.0, corrected to them), in the DFT code (132 atoms): 1,287 s on 16 vCPUs (AMD EPYC).", "rev-vdW-DF2 points that relax a cluster, with the search for lower states (first steps chosen on PET-OMat-S v1.0.0, corrected to them), in the DFT code (132 atoms): 3,870 s on 16 vCPUs (AMD EPYC).", "HSE06+D3(BJ) single point of a cluster on its slab, with the search for lower states, in the DFT code, 2 runs (132 atoms): 7,741 to 24,388 s each on 32 vCPUs (AMD EPYC, Intel Xeon).", "r²SCAN+rVV10 single points of a cluster lifted off its slab, with the search for lower states, in the DFT code, 2 runs (6 atoms): 379 to 452 s each on 8 vCPUs (AMD EPYC).", "PBEsol points that relax a cluster, with the search for lower states (first steps chosen on PET-MAD-S v1.6.0, corrected to them), in the DFT code (132 atoms): 630 s on 16 vCPUs (AMD EPYC).", "rev-vdW-DF2 points that relax a cluster, with the search for lower states (first steps chosen on PET-MAD-S v1.6.0, corrected to them), in the DFT code (132 atoms): 1,885 s on 16 vCPUs (Intel Xeon Platinum 8488C)."]}